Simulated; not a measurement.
{"formula": "Ca4MgSi2N6", "space_group": "Fddd", "property": "dielectric response", "method": {"name": "r²SCAN perturbation theory, at 0 K", "program": "dft", "known_error": "In our tests against measurements, in r²SCAN, electronic permittivities of main-group and closed-shell compounds were typically 4% too high (65 crystals), and static ones from 20 to 40 were 16% off (20, mostly measured at room temperature)."}, "notes": ["The indices and the reflectance, at normal incidence, hold well below the gap and above the vibrations, and the polarisability is by Clausius and Mossotti's relation. A single permittivity is a mean over directions, and the single index and the reflectance follow from the mean electronic permittivity. The principal indices are listed lowest first, and the birefringence is their spread.", "Tensors have x along a and y in the plane of a and b, and a Born tensor is that of the atom at its site's listed position, with a row for each direction of the field. An element's sites are numbered in the structure's order.", "The listed frequencies are harmonic, at Γ and transverse, with each degenerate set given once. Stability away from Γ wasn't calculated.", "The remaining notes are on the crystal's structure and ground state.", "The gap in r²SCAN is typically 20 to 30% too narrow, by our tests."], "structure": {"origin_choice": 2, "cell": {"a": 7.559, "b": 9.624, "c": 19.273}, "sites": [["Ca", "16g", 0.125, 0.125, 0.2876], ["Ca", "16g", 0.125, 0.125, 0.4729], ["Mg", "8a", 0.125, 0.125, 0.125], ["Si", "16e", 0.4682, 0.125, 0.125], ["N", "16f", 0.125, 0.4852, 0.125], ["N", "32h", 0.0884, 0.371, 0.4481]], "relaxed_in": "r²SCAN", "starting_structure": "a guess, made by putting other elements into another crystal's structure, and relaxing or resizing it with learned potentials"}, "values": {"static_permittivity": 24.9, "electronic_permittivity": 4.69, "ionic_permittivity": 20.2, "refractive_index": 2.17, "principal_refractive_indices": [2.152, 2.173, 2.175], "birefringence": 0.024, "reflectance_below_the_gap": 0.136, "electronic_polarisability_Å3_per_formula_unit": 23.1, "static_permittivity_tensor": [[35.2, 0, 0], [0, 13.5, 0], [0, 0, 26.2]], "electronic_permittivity_tensor": [[4.72, 0, 0], [0, 4.63, 0], [0, 0, 4.73]], "born_charges_e": [{"site": "Ca1", "mean": 2.43, "tensor": [[2.39, 0.19, 0], [0.27, 2.47, 0], [0, 0, 2.44]]}, {"site": "Ca2", "mean": 2.39, "tensor": [[2.13, 0.17, 0], [0.25, 2.56, 0], [0, 0, 2.49]]}, {"site": "Mg", "mean": 1.84, "tensor": [[2.38, 0, 0], [0, 1.45, 0], [0, 0, 1.68]]}, {"site": "Si", "mean": 2.44, "tensor": [[3.17, 0, 0], [0, 1.67, 0.15], [0, 0.03, 2.47]]}, {"site": "N1", "mean": -2.73, "tensor": [[-3.1, 0, 0.01], [0, -2.91, 0], [0.01, 0, -2.18]]}, {"site": "N2", "mean": -2.73, "tensor": [[-2.89, 0.02, 0.57], [0, -2.26, 0.1], [0.59, 0.05, -3.03]]}], "infrared_active_frequencies_cm-1": [61, 65, 114, 142, 150, 191, 196, 211, 238, 261, 281, 290, 290, 311, 325, 383, 403, 448, 451, 473, 486, 493, 552, 626, 709, 727, 821, 840, 866], "permittivity_that_each_adds": [6.95, 0.31, 5.13, 0.03, 1.13, 0.86, 0.58, 1.23, 0.0, 0.11, 1.38, 0.02, 0.01, 0.01, 0.14, 0.26, 0.0, 0.41, 0.0, 0.26, 0.01, 0.39, 0.06, 0.0, 0.24, 0.26, 0.18, 0.0, 0.31], "other_optical_frequencies_cm-1": [116, 129, 130, 134, 151, 171, 171, 181, 192, 198, 203, 208, 230, 249, 260, 260, 274, 288, 289, 317, 319, 325, 373, 405, 414, 420, 451, 453, 474, 478, 485, 490, 494, 564, 612, 618, 628, 709, 725, 726, 728, 823, 842, 893, 919, 939], "highest_polar_longitudinal_frequency_cm-1": 960}, "ground_state": {"method": "r²SCAN", "program": "dft", "energy_above_hull_meV_per_atom": 0, "magnetic_order": "none"}, "notes_on_the_results": {"notes": ["Of the 20.2 that the ions add to the mean permittivity, 6.95 comes from the vibration at 61 cm⁻¹ (kinetic energy 72% Ca and 21% N) and 5.13 from that at 114 cm⁻¹ (61% Ca and 31% N). The polar vibrations' mean frequency, weighted by what each adds and taken over inverse squares, is 90 cm⁻¹.", "The lowest optical vibration's kinetic energy is 72% Ca and 21% N, and the highest one's 64% N and 35% Si.", "The structure's symmetry forbids piezoelectricity."]}, "run_times": {"this_property": ["r²SCAN DFPT Γ-point phonons, permittivity and Born charges with their ground state (26 atoms, 32 k-points, further k-points of its own for the field's response): 43 s on 16 vCPUs (AMD EPYC)."]}}